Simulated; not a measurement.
{"reaction": "Ir(MeCp)(chd) + CH3OH → Ir(CH3O)(chd) + MeCpH", "what": "Protolysis in the gas: the CH3O of CH3OH takes the place of MeCp on Ir, and that leaves with its H.", "abbreviations": {"MeCpH": "1-methylcyclopentadiene, C6H8", "MeCp": "methylcyclopentadienyl, C6H7", "chd": "1,3-cyclohexadiene, C6H8"}, "about": "One reaction of two uncharged molecules in the gas. The first is a precursor for atomic layer or chemical vapour deposition, a fragment of one or the product of its earlier exchanges, and the other a co-reactant, etchant, by-product or radical that it may meet. Such reactions run where doses overlap, and are only analogues of those on a surface. The reaction was listed by rule, so the same pair may react faster in another way, and its molecules may never have been made. Each is taken as a monomer, though some, such as BH3 and many of Al's, dimerise. Formulas show which atoms are joined, and no multiple bonds.", "method": {"program": "PySCF 2.15.1, in Gaussian basis sets with density fitting. Elements beyond Kr have scalar-relativistic core potentials, and lighter ones no relativity.", "search": "The learned potential OrbMol-v2 searched each molecule's shapes, conformers and spins. It sought the path from random guesses with the bonds half made, and by drawing the free molecules together, and followed each saddle down on both sides. Isomers of one complex are taken to interconvert freely.", "structures": "The lowest few forms of each molecule and the lowest path's saddles were relaxed in ωB97X-D3(BJ), in def2-TZVP with def2-SVP on C and H. So were that path's intermediates, and the reactants' complex and the deepest one where the potential binds them by over 34 kJ/mol, in one whole spin. That functional also gave the harmonic vibrations (by finite differences), the dipoles, the Mayer bond orders and the Hirshfeld charges, whose free atoms are spherical, spin-restricted Hartree–Fock ones.", "energies": "Single points on those structures in def2-TZVPD, with no counterpoise correction. ωB97M-V is the main method, and each molecule has the spin that is lowest in it. Open shells are unrestricted, and so is a singlet saddle, pair's complex or molecule with a partly filled d shell, where ωB97X-D3(BJ) finds that lower. Those states were tested for stability only in that functional, from which the others start. The d⁰ molecules of Cr, Ru and Os were tested too, unless a doubt says otherwise, but are taken as open shells only where all four functionals prefer that by 8 kJ/mol or more, since exact exchange favours it. Other singlet molecules are restricted and untested. r²SCAN has no exact exchange, and usually puts barriers too low. Spin–orbit coupling is left out, but for the levels of free O, OH and halogen atoms, which are from separate first-order PBE0 runs in our DFT code.", "thermal_terms": "Ideal gases at 1 bar, of rigid rotors with unscaled harmonic vibrations, each in one conformer. The entropy of modes under about 100 cm⁻¹ is damped by Grimme's formula. All the methods share these terms.", "rates": "Transition-state theory from the free reactants over each saddle, with Eckart's tunnelling. That is in series with their meeting, as hard spheres 5 Å across, and with the products' parting, by detailed balance with such a meeting (or for a single product, with its falling apart at kT/h). They're forward rates, in the limit of high pressure, with any complex in a steady state. An error of 10 kJ/mol changes one eightfold at 300 °C. The shared entropies' error can be tenfold too, and isn't in the spread."}, "known_errors": ["Against measurements on small molecules, ωB97M-V missed three of our five marks. Its reaction enthalpies are off by 7 kJ/mol on average (8%) in 27 cases with no transition metal, which passed, and by 20 (24%) in 14 with one, which missed. Its 16 rates of abstraction are off threefold on average, which passed. Its 12 other rates are off twentyfold, and their changes between like cases by 106%, which missed. The worst are its only two of transition metals: Ti(NMe2)4 with NH3 is ten million times too slow, for no known reason, and Fe(CO)4 with H2, which changes spin, 20,000 times too fast. Its 20 activation energies are off by 7 kJ/mol (42%), which missed. In that order CCSD(T), which lacks that Ti case, is off by 6%, 16%, elevenfold, eightfold and 21%. Four more cases have no calculated rate. Nearly all the rates are of silanes and germanes, and none is of Mo, W, Ru, Rh or Ir, nor of an exchange between centres, a silylation, an addition to an oxo or a transfer of O.", "In 47 random cases with a rate, most of them small, a separate search from other random starts gave one over ten times higher in 1 (2%), by 300,000 times, and over ten times lower in 2.", "DFT refines only the potential's lowest saddle for a stage, unless that fails. "], "molecules": {"Ir(MeCp)(chd)": {"spin": "singlet", "reacting_bonds": ["Ir–C 2.18 Å, order 0.49; summed over that group's 5 donor atoms, 2.12"], "charges_e": ["Ir +0.15"], "dipole_D": 1.13, "symmetry_number": 1}, "CH3OH": {"spin": "singlet", "reacting_bonds": ["H–O 0.96 Å, order 0.98"], "dipole_D": 1.78, "symmetry_number": 1}, "Ir(CH3O)(chd)": {"spin": "singlet", "reacting_bonds": ["Ir–O 1.88 Å, order 0.93"], "charges_e": ["Ir +0.20"], "dipole_D": 1.86, "symmetry_number": 1}, "MeCpH": {"spin": "singlet", "reacting_bonds": ["H–C 1.11 Å, order 0.92"], "dipole_D": 0.74, "symmetry_number": 1}}, "reaction_enthalpy_at_298_K_kJ_mol": {"ωB97M-V": 179.7, "PW6B95-D3(BJ)": 172.5, "PBE0-D3(BJ)": 172.7, "r²SCAN-D4": 148.5, "range": "31.2 kJ/mol, 19% of their mean size", "signs": "agree"}, "of_which_zero_point_kJ_mol": -2.5, "reaction_entropy_at_298_K_J_mol_K": 30.4, "ωB97M-V_reaction_free_energy_at_1_bar_kJ_mol": {"100 °C": 168.6, "200 °C": 166.1, "300 °C": 163.7, "400 °C": 161.4}, "paths": [{"whole_spin": "singlet", "tries": 160, "path": "The lowest found. A lower one may exist.", "stages": [{"saddle_between": "the reactants' complex and the products' complex, by descents on the potential, whose saddle is like this one", "imaginary_mode_cm-1": "1254i", "enthalpy_over_the_free_reactants_at_298_K_kJ_mol": {"ωB97M-V": 146.6, "PW6B95-D3(BJ)": 147.3, "PBE0-D3(BJ)": 130.3, "r²SCAN-D4": 104.6, "range": "42.7 kJ/mol, 32% of their mean size", "signs": "agree"}, "of_which_zero_point_kJ_mol": -11.0, "entropy_at_298_K_J_mol_K": -159.6, "parting": ["Ir–C 2.31 Å, order 0.42; summed over that group's 5 donor atoms, 0.93", "H–O 1.21 Å, order 0.42"], "forming": ["Ir–O 2.04 Å, order 0.47", "H–C 1.39 Å, order 0.50"], "charge_on_the_first_reactants_atoms_e": -0.01, "structure_Å": "Ir 0.00 0.00 0.00; C -0.86 4.53 -1.05; H -1.64 5.24 -0.72; H 0.08 5.10 -1.17; H -1.15 4.15 -2.04; C -0.69 3.41 -0.06; C 0.50 2.97 0.48; H 1.49 3.39 0.27; C 0.24 1.85 1.36; H 0.92 1.49 2.12; C -1.16 1.59 1.31; H -1.71 0.98 2.03; C -1.76 2.54 0.38; H -2.81 2.85 0.45; C 1.84 -0.73 0.66; H 2.62 -0.05 1.00; C 1.66 -1.04 -0.74; H 2.29 -0.58 -1.50; C 0.49 -1.81 -1.03; H 0.23 -1.89 -2.10; C 0.09 -2.99 -0.17; H -0.95 -3.25 -0.39; H 0.70 -3.87 -0.45; C 0.26 -2.65 1.32; H 0.95 -3.36 1.82; H -0.70 -2.73 1.85; C 0.78 -1.24 1.49; H 0.76 -0.86 2.52; C -1.47 0.50 -2.66; H -2.25 1.15 -3.09; H -1.71 -0.55 -2.93; H -0.50 0.77 -3.10; O -1.48 0.64 -1.25; H -1.76 1.68 -0.71"}], "lowest_complexes_found": [{"what": "the products' complex", "enthalpy_over_the_free_reactants_at_298_K_kJ_mol": {"ωB97M-V": 89.1, "PW6B95-D3(BJ)": 91.5, "PBE0-D3(BJ)": 80.8, "r²SCAN-D4": 53.6, "range": "37.9 kJ/mol, 48% of their mean size", "signs": "agree"}, "entropy_at_298_K_J_mol_K": -164.8, "parting": ["Ir–C 2.20 Å, order 0.57; summed over that group's 5 donor atoms, 1.12", "H–O 4.60 Å, order 0.00"], "forming": ["Ir–O 1.94 Å, order 0.79", "H–C 1.10 Å, order 0.93"], "charge_on_the_first_reactants_atoms_e": 0.19}]}], "rates": {"°C": [100, 200, 300, 400], "log10_rate_constant_cm3_per_molecule_and_s": {"ωB97M-V": [-35.4, -31.0, -28.1, -26.0], "PW6B95-D3(BJ)": [-35.5, -31.1, -28.2, -26.1], "PBE0-D3(BJ)": [-33.2, -29.2, -26.6, -24.8], "r²SCAN-D4": [-29.6, -26.4, -24.3, -22.8], "range": [5.9, 4.7, 3.9, 3.3]}, "ωB97M-V_log10_chance_per_collision": [-26.0, -21.7, -18.8, -16.8], "ωB97M-V_limited_at_300_°C_by": "a saddle", "ωB97M-V_tunnelling_factor_at_the_highest_saddle": [1.0, 1.0, 1.0, 1.0]}, "run_times": ["search over shapes, conformers and spins, with the learned potential OrbMol-v2 (28 atoms): 219 s on 16 vCPUs (AMD EPYC).", "ωB97X-D3(BJ) relaxations and vibrations, and single points in four functionals, in PySCF, 2 runs (20 to 28 atoms): 1,693 to 4,936 s each on 8 vCPUs (AMD EPYC, Intel Xeon).", "search over shapes, conformers and spins, with the learned potential OrbMol-v2, 3 runs (6 to 20 atoms): 12 to 71 s each on 4 vCPUs (AMD EPYC, Intel Xeon).", "ωB97X-D3(BJ) relaxations and vibrations, and single points in four functionals, in PySCF, 2 runs (6 to 14 atoms): 31 to 354 s each on 4 vCPUs (AMD EPYC).", "search for a reaction's path, with the learned potential OrbMol-v2, 2 runs (34 atoms): 1,218 to 1,906 s each on 16 vCPUs (AMD EPYC, Intel Xeon).", "ωB97X-D3(BJ) saddle search and vibrations, and single points in four functionals, in PySCF (34 atoms): 5,896 s on 16 vCPUs (AMD EPYC).", "ωB97X-D3(BJ) relaxation of a complex, its vibrations, and single points in four functionals, in PySCF (34 atoms): 5,683 s on 16 vCPUs (AMD EPYC)."]}